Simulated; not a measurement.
{"series": "Adsorption of compounds of C on Si₀.₅Ge₀.₅(100)-(2×1), with one H on each dimer atom", "what_changes": "the ligands", "about": "These values are gathered from the members' own records, and the series may have further members that aren't given here. A pair of members is compared in the methods that have both. The methods disagree on it if two put it in opposite orders, each by more than any stated margin, and it's otherwise too close to tell if one is within that margin. Signs are counted likewise. A percentage is null where the mean size is within the margin. Agreement between methods doesn't show that they're right.", "quantities": [{"quantity": "adsorption energy, in eV", "methods_and_checks": ["Plane-wave PAW DFT, with one adsorbate in a periodic slab's cell. A learned potential proposed the poses, r²SCAN+rVV10 relaxed the best, and the other functionals took its lowest structure, which they relaxed again on metals and left as it was elsewhere, so another form may be lower in them. Each value is for the lowest structure found in which the adsorbate stays whole, counted from the clean slab and the free adsorbate, and is negative for binding. A member that reacted in every start, or in effect in its lowest structure, is missing. Reactions weren't searched for and no barrier was calculated, so a member with no remark on a lower product may be only metastable too. Members can also differ in their cell, as each one's coverage shows, and unlike surfaces in their slab's thickness and in how fully they're ended."], "members": [{"member": "CH4", "note": "0.8 per nm²; no bond to the surface; its class is unchecked against measurements", "r²SCAN+rVV10": -0.13, "rev-vdW-DF2": -0.13, "RPBE-D3": -0.14, "HSE06-D3": -0.18, "ωB97M-V": -0.17}, {"member": "CH3F", "note": "0.8 per nm²; no bond to the surface; its class is unchecked against measurements", "r²SCAN+rVV10": -0.25, "rev-vdW-DF2": -0.22, "RPBE-D3": -0.17, "HSE06-D3": -0.22, "ωB97M-V": -0.28}, {"member": "CH2F2", "note": "0.8 per nm²; no bond to the surface; its class is unchecked against measurements", "r²SCAN+rVV10": -0.22, "rev-vdW-DF2": -0.18, "RPBE-D3": -0.14, "HSE06-D3": -0.19, "ωB97M-V": -0.25}, {"member": "CHF3", "note": "0.8 per nm²; no bond to the surface; its class is unchecked against measurements", "r²SCAN+rVV10": -0.22, "rev-vdW-DF2": -0.17, "RPBE-D3": -0.13, "HSE06-D3": -0.18, "ωB97M-V": -0.23}, {"member": "CF4", "note": "0.8 per nm²; no bond to the surface; its class is unchecked against measurements", "r²SCAN+rVV10": -0.19, "rev-vdW-DF2": -0.15, "RPBE-D3": -0.11, "HSE06-D3": -0.15, "ωB97M-V": -0.21}], "agreement": {"margin": 0.05, "all methods": {"on_each_member's_sign": {"agree": 5, "disagree": 0}, "on_each_pair's_order": {"agree": 1, "disagree": 0, "too_close_to_tell": 9}}, "rev-vdW-DF2 against r²SCAN+rVV10": {"on_each_member's_sign": {"agree": 5, "disagree": 0}, "on_each_pair's_order": {"agree": 2, "disagree": 0, "too_close_to_tell": 8}, "mean_difference": 0.032, "mean_absolute_difference_as_percent_of_the_mean_size": 15.8, "mean_absolute_difference_in_changes_between_members_as_percent_of_their_mean_size": 40.7}, "RPBE-D3 against r²SCAN+rVV10": {"on_each_member's_sign": {"agree": 5, "disagree": 0}, "on_each_pair's_order": {"agree": 1, "disagree": 0, "too_close_to_tell": 9}, "mean_difference": 0.064, "mean_absolute_difference_as_percent_of_the_mean_size": 33.7, "mean_absolute_difference_in_changes_between_members_as_percent_of_their_mean_size": 74.1}, "HSE06-D3 against r²SCAN+rVV10": {"on_each_member's_sign": {"agree": 5, "disagree": 0}, "on_each_pair's_order": {"agree": 1, "disagree": 0, "too_close_to_tell": 9}, "mean_difference": 0.018, "mean_absolute_difference_as_percent_of_the_mean_size": 18.8, "mean_absolute_difference_in_changes_between_members_as_percent_of_their_mean_size": 70.4}, "ωB97M-V against r²SCAN+rVV10": {"on_each_member's_sign": {"agree": 5, "disagree": 0}, "on_each_pair's_order": {"agree": 4, "disagree": 0, "too_close_to_tell": 6}, "mean_difference": -0.026, "mean_absolute_difference_as_percent_of_the_mean_size": 12.9, "mean_absolute_difference_in_changes_between_members_as_percent_of_their_mean_size": 25.9}}}]}